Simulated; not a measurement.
{"formula": "LiBaInSb2", "space_group": "I-4m2", "property": "band gap", "method": {"name": "HSE06, without phonons or spin–orbit coupling, but for the values that name the coupling", "program": "dft", "known_error": "In our tests on 27 semiconductors to which it gave under 1 eV, HSE06 missed the measured gap by 0.2 eV on average."}, "notes": ["HSE06's band edges were sought on its k-mesh, at points where the ground state's bands lie at or near their edges, and where its own levels pointed to a narrower gap. So a place that symmetry doesn't fix is usually taken from those bands, and is only rough.", "The change that spin–orbit coupling makes to the gap is from HSE06 made self-consistent with it.", "In our tests on 16 gaps under 4 eV, HSE06 with the coupling was 0.2 eV narrower than measured on average, and it can be 1 eV narrower in an ionic crystal.", "Coordinates of k are in the reciprocal axes of the conventional cell.", "The remaining notes are on the crystal's structure and ground state.", "The ground state's two gaps alone don't show whether spin–orbit coupling has inverted the bands."], "structure": {"cell": {"a": 4.496, "c": 14.719}, "sites": [["Li", "2a", 0, 0, 0], ["Ba", "2c", 0, 0.5, 0.25], ["In", "2b", 0, 0, 0.5], ["Sb", "4f", 0, 0.5, 0.6224]], "relaxed_in": "r²SCAN+rVV10", "starting_structure": "a guess, made by putting other elements into another crystal's structure, and relaxing or resizing it with learned potentials"}, "values": {"band_gap_eV": 0.45, "gap_type": "indirect", "valence_top_at": "Γ", "conduction_bottom_at": "near k = (0.39, 0, 1)", "least_direct_gap_eV": 0.59, "least_direct_gap_at": "Γ", "band_gap_with_spin_orbit_eV": 0.31, "least_direct_gap_with_spin_orbit_eV": 0.48}, "ground_state": {"method": "r²SCAN+rVV10", "program": "dft", "energy_above_hull_meV_per_atom": 0, "band_gap_eV": 0.31, "band_gap_with_spin_orbit_eV": 0.18, "magnetic_order": "none"}, "notes_on_the_results": {"notes": ["The remaining notes are on the crystal's structure and ground state.", "An estimate puts this formula's other structure higher. It rests on a stored DFT result in the DFT code's r²SCAN, shifted by a fit to the scale of the DFT code's r²SCAN+rVV10. Only the shift depends on a structure that a learned potential relaxed."]}, "run_times": {"this_property": ["HSE06 single point with band energies (5 atoms, 147 k-points, bands at 9 k-points): 26 s on 16 vCPUs (Intel Xeon).", "HSE06+SOC single point with band energies, 2 runs (5 atoms, 147 k-points): 1.7 min (bands at 2 k-points) and 2.2 min (bands at 3 k-points) on 16 vCPUs (AMD EPYC).", "Together these used 69 vCPU-minutes."]}}